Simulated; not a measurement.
{"property": "ideal shear strength", "host": "PtAl2", "host_structure": "fluorite-type", "load": "shear on (0 0 1) along [1 1 0]", "series": ["Ideal strengths of fluorite-type PtAl2", "The ideal strength of fluorite-type crystals in shear on (0 0 1) along [1 1 0]"], "definition": "The crystal's (0 0 1) planes, whose normal is z, are sheared evenly towards [1 1 0], which is x, with its atoms and the other five stresses relaxed. The ideal strength is the first peak of the true stress against the engineering strain, along a path that keeps the cell's periodicity and the symmetry that the load leaves. It is an upper bound for a crystal with no defects, and real ones usually fail far below it.", "method": "r²SCAN, PBEsol and RPBE each relaxed the crystal and followed its own path, in VASP 6.6.1 (a patched build), in a cell of 3 atoms with 2,744 k-points and Methfessel–Paxton smearing of 0.2 eV. All values are from plane waves to 600 eV and the PAW datasets Pt_sv_GW and Al. Stresses were corrected for the basis's Pulay stress. An optimiser of ours relaxed whatever the load's symmetry leaves free, until what was left should change the stress by about 1% or 0.02 GPa, though a point, even the peak, can be some 6% high where the crystal is about to give way. The highest point was then nudged, within that symmetry, and relaxed again more tightly. A fall of under 2% or 0.12 GPa isn't counted as a peak. The peak is the highest calculated point, so its strain can be off by half a step, and its stress can be about 2% low. The runs had no spin, and at the highest stress a start from parallel moments found no lower state. r²SCAN's path was tested near its highest stress, and further back if it was unstable there. The test took the phonons by finite displacements (Phonopy), at the 8 wavevectors of a supercell of 24 atoms with 168 k-points, and long waves in every direction from the elastic constants under that stress. It misses instabilities at other wavevectors, and any that has healed by that strain. Wavevectors are in the conventional cell's reciprocal vectors. There is no spin–orbit coupling, zero-point motion or temperature.", "known_errors": "On the cases calculated so far, the main method missed its check against published measurements, most of them taken from abstracts or at second hand: a crystal's lowest limit in shear differed from the stress at an indenter's first pop-in by 38% (1.9 GPa) at the median of 22 crystals, and was the higher in 12, and the order was right in 83% of the pairs whose measurements differ by over 30%. In a sample of cases, a finer k-mesh with less smearing moved most peaks by under 1%, but several metals' by up to 7%. Where a curve pauses, the mesh can also decide whether that pause counts as the first peak, and so change the value severalfold. Single points in a second code, our DFT code, on the same structures gave most peak stresses within 2%, and all over 1 GPa within 6%. A metal's first slope is less certain than its peak. ", "peak_stress_GPa": {"r2SCAN": 17.1, "PBEsol": 9.31, "RPBE": 10.6}, "agreement": "The methods span 7.79 GPa, or 63% of their mean size.", "strain_at_the_peak_percent": {"r2SCAN": 42.0, "PBEsol": 33.2, "RPBE": 35.9}, "how_the_path_ends": {"r2SCAN": "The stress passes through a smooth peak.", "PBEsol": "The stress falls steeply or the crystal gives way between the peak and a strain of 34.1%.", "RPBE": "The stress falls steeply or the crystal gives way between the peak and a strain of 36.8%."}, "earlier_instability": "In r²SCAN the path becomes unstable at about 10.3% strain and 4.99 GPa, which is 29% of its highest stress, by a soft phonon at q = (0.5, 0.5, -0.5). Beyond that the crystal would leave this path. It may fail there, or turn into a less symmetric form that carries more, which wasn't followed.", "peak_stress_over_modulus_under_this_load_r2SCAN": 0.34, "unstrained_crystal": {"space_group": "Fm-3m (225)", "conventional_cell_to_which_the_indices_refer": {"r2SCAN": {"a_ang": 5.899}, "PBEsol": {"a_ang": 5.896}, "RPBE": {"a_ang": 5.977}}, "modulus_under_this_load_from_the_elastic_constants_r2SCAN_GPa": 50, "the_same_from_a_parabola_through_the_path's_first_three_points_r2SCAN_GPa": 53, "structure_r2SCAN": {"cell_ang": [[2.086, 2.086, 2.949], [2.086, -2.086, 2.949], [4.171, 0.0, 0.0]], "atoms_ang": ["Pt 0.000 0.000 0.000", "Al 2.086 0.000 1.475", "Al 6.257 0.000 4.424"]}}, "path_r2SCAN": {"columns": ["strain_percent", "stress_GPa", "energy_meV_per_atom", "volume_change_percent", "strain_along_z_percent", "the_Al–Al_bond_that_stretches_most_ang"], "rows": ["0.0 | 0.0 | 0.0 | 0.0 | 0.0 | 2.949", "1.4 | 0.71 | 0.5 | 0.0 | 0.0 | 2.967", "3.5 | 1.69 | 3.2 | 0.0 | -0.1 | 2.995", "7.0 | 3.46 | 12.7 | -0.1 | -0.4 | 3.044", "10.5 | 5.06 | 28.8 | -0.2 | -1.2 | 3.101", "14.0 | 6.41 | 50.0 | -0.3 | -2.2 | 3.164", "17.5 | 7.45 | 75.6 | -0.6 | -3.6 | 3.234", "21.0 | 8.31 | 104.3 | -1.0 | -5.2 | 3.304", "24.5 | 9.34 | 137.0 | -1.5 | -6.9 | 3.372", "28.0 | 10.3 | 173.4 | -2.0 | -8.6 | 3.44", "31.5 | 11.4 | 213.1 | -2.6 | -10.0 | 3.498", "35.0 | 13.5 | 260.8 | -3.0 | -11.1 | 3.54", "38.5 | 15.5 | 316.9 | -3.4 | -12.0 | 3.582", "42.0 | 17.1 | 380.5 | -3.4 | -12.2 | 3.607", "42.9 | 17.1 | 396.7 | -3.6 | -12.5 | 3.624"]}, "tests_of_stability_r2SCAN": {"columns": ["strain_percent", "lowest_phonon", "stiffness_of_the_softest_long_wave_GPa"], "rows": ["10.5 | 0.27i THz at q = (0.5, 0.5, -0.5) | 4.7", "14.0 | 1.28i THz at q = (0.5, 0.5, -0.5) | -0.2", "17.5 | 1.81i THz at q = (0.5, 0.5, -0.5) | -16.8", "28.0 | 2.45i THz at q = (0.5, 0.5, -0.5) | -16.7", "42.0 | 3.18i THz at q = (0.5, -0.5, 0.5) | -18.6"]}, "path_PBEsol_strain_percent_and_stress_GPa": "0.0 0.0; 1.4 0.67; 3.5 1.59; 7.0 3.21; 10.5 4.67; 14.0 5.9; 17.5 6.71; 21.0 7.22; 24.5 7.89; 28.0 8.4; 31.5 8.87; 33.2 9.31", "path_RPBE_strain_percent_and_stress_GPa": "0.0 0.0; 1.4 0.63; 3.5 1.47; 7.0 2.98; 10.5 4.36; 14.0 5.56; 17.5 6.43; 21.0 6.9; 24.5 7.61; 28.0 8.34; 31.5 9.13; 35.0 10.4; 35.9 10.6", "at_the_highest_stress_r2SCAN": {"space_group": "C2/m (12)", "stresses_xx_yy_zz_yz_xz_xy_GPa_tension_positive": [-0.02, 0.0, -0.01, 0.0, 17.1, 0.0], "bonds_in_the_cell_with_their_lengths_unstrained_and_here_ang": ["2 Al–Al: 2.95 to 3.61", "2 Pt–Al: 2.55 to 2.94", "4 Pt–Al: 2.55 to 2.59", "1 Al–Al: 2.95 to 2.98", "1 Al–Al: 2.95 to 2.94", "2 Pt–Al: 2.55 to 2.44", "2 Al–Al: 2.95 to 2.68"], "structure": {"cell_ang": [[3.489, 2.127, 2.591], [3.489, -2.127, 2.591], [4.5, 0.0, 0.0]], "atoms_ang": ["Pt 0.000 0.000 0.000", "Al 2.547 0.000 1.459", "Al 8.931 0.000 3.722"]}}, "run_times": ["r²SCAN relaxation of the crystal, in VASP (3 atoms): 270 s on 16 vCPUs (AMD EPYC).", "r²SCAN relaxations along the path, in VASP, 6 runs (3 atoms): 910 to 1,877 s each on 16 vCPUs (AMD EPYC).", "r²SCAN single point at the peak, and a trial of moments, in VASP (3 atoms): 422 s on 16 vCPUs (AMD EPYC).", "r²SCAN phonons and stiffness of the unstrained crystal, in VASP (24 atoms): 1,418 s on 32 vCPUs (AMD EPYC).", "r²SCAN phonons and stiffness of the strained crystal, in VASP, 5 runs (24 atoms): 3,322 to 6,054 s each on 32 vCPUs (AMD EPYC).", "PBEsol relaxation of the crystal, in VASP (3 atoms): 20 s on 16 vCPUs (Intel Xeon).", "PBEsol relaxations along the path, in VASP, 2 runs (3 atoms): 1,072 to 1,230 s each on 16 vCPUs (AMD EPYC).", "RPBE relaxation of the crystal, in VASP (3 atoms): 33 s on 16 vCPUs (AMD EPYC).", "RPBE relaxations along the path, in VASP (3 atoms): 1,316 s on 16 vCPUs (AMD EPYC)."]}